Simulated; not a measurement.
{"material": "Cmcm Ta₃N₅(110) on Cm InGa₃N₄(010) [wurtzite (11-20)]", "family": "junctions of semiconductors and insulators", "design": {"substrate": "InGa3N4", "film": "Ta3N5", "fit": 1}, "method": "One abrupt interface between two stoichiometric slabs in vacuum, at 0 K, with the film strained to the substrate. Indices are on the axes of each space group's standard setting. Each crystal was relaxed beforehand in r²SCAN+rVV10 in VASP. The learned potential PET-MAD ranked its faces and endings, and with D3 chose the arrangement, and but for magnetic metals and some other magnets set the film's thinning and inner displacements and each slab's far face, which DFT holds as they are. r²SCAN+rVV10 in our DFT code (PAW, 480 eV, dipole correction) relaxed up to 6 Å on each side of the interface, and the same atoms of each slab alone, for up to three pairs of endings. The values are those of the pair with the highest work of separation less the cost of its two cuts, which is the potential's less what the bare slabs gain in DFT. Band edges are those of the unstrained bulk crystals in HSE06, plus any spin–orbit shift from r²SCAN in VASP, lined up by the atoms' potentials in each slab's middle, and followed to the interface along any field there.", "check_against_measurements": {"summary": "The valence offsets were compared with published measurements on 103 pairs, whatever face was measured, and the conduction offsets on 40, many of them derived from measured gaps. They were 0.91 and 0.93 eV off (root mean square). Half of the valence offsets were within 0.38 eV, but 19 missed by over 1 eV, and the worst by 3.9 eV. Sorted afterwards, those with a face that is said to be made neutral by a partly filled plane, or with a warning of a field, did no better than predicting no change, and those with a gap of over 6 eV were about 1.2 eV off. The work and the dipole are unchecked. About a fifth of the library was added after this comparison: most of its magnets, ordered alloys and semimetals, every crystal of over 24 atoms, and those with Pr, Nd or a noble gas.", "properties": {"valence offset": {"bar": "missed, with a mean error in a change of 0.92 eV, against a bar of 0.35 and 1.76 for predicting no change", "least_change_taken_as_resolved": "0.95 eV"}, "conduction offset": {"bar": "missed, with a mean error in a change of 0.70 eV, against a bar of 0.35 and 1.42 for predicting no change", "least_change_taken_as_resolved": "0.95 eV"}}}, "known_limit": "Our DFT code often warns that a k-mesh, which is shifted off Γ, lacks the crystal's symmetry. For 107 bulk crystals with that warning, the HSE06 gaps were within 0.1 eV of VASP's. Its effect on the slabs is untested.", "warnings": ["InGa₃N₄ is a small ordered cell, which stands for a crystal whose mixed atoms are usually disordered. Its gap and band edges may differ from a random one's by a few tenths of an eV.", "Nothing tests how far the two crystals would react in time, or whether this interface could be grown. Other faces, endings or oxygen contents can give very different values."], "substrate": {"formula": "InGa3N4", "space_group": "Cm", "lattice_lengths_A": [12.058, 3.263, 5.677], "face": "(010)", "cells_in_the_ending": 1, "outer_planes_before_relaxing": "InGa₃N₄, InGa₃N₄ at 1.6 Å", "on_the_relaxed_bare_face": "each element's outermost atom lies at a depth of 0.0 Å for N, 0.1 Å for In and 0.4 Å for Ga", "hse06_gap_eV": 2.19, "r2scan_rvv10_gap_without_spin_orbit_coupling_eV": 1.36, "spin_orbit_coupling_included": true, "bare_ionisation_energy_eV": 6.17, "bare_electron_affinity_eV": 3.99}, "film": {"formula": "Ta3N5", "space_group": "Cmcm", "lattice_lengths_A": [3.874, 10.24, 10.272], "face": "(110)", "cells_in_the_ending": 1, "outer_planes_before_relaxing": "N₃, Ta₃ at 0.6 Å, N₂ at 0.9 Å, N₂ at 1.3 Å", "on_the_relaxed_bare_face": "each element's outermost atom lies at a depth of 0.0 Å for N and 0.6 Å for Ta", "note": "The lattice lengths are the unstrained crystal's, and the bare levels the strained film's.", "hse06_gap_eV": 2.24, "r2scan_rvv10_gap_without_spin_orbit_coupling_eV": 1.58, "spin_orbit_coupling_included": true, "bare_ionisation_energy_eV": 6.32, "bare_electron_affinity_eV": 4.08}, "fit": "1 cell of Ta₃N₅(110) on 1 of InGa₃N₄(010), with [1-10] along [001], in 60.5 Å² and 224 atoms; the film is strained by +4.0% and +3.5% in the plane and −3.3% along its normal", "values": {"valence_offset_eV": -0.24, "conduction_offset_eV": -0.19, "work_of_separation_J_per_m2": 1.8, "shortest_distance_across_A": 1.95, "interface_dipole_eV": -0.1, "alignment": "staggered (type II), with the lower conduction edge in Ta₃N₅ and the higher valence edge in InGa₃N₄"}, "standard_errors": {}, "definitions": {"valence_offset_eV": "The film's valence edge less the substrate's.", "conduction_offset_eV": "The film's conduction edge less the substrate's.", "work_of_separation_J_per_m2": "The energy to part the interface into two relaxed slabs, with the film still strained.", "shortest_distance_across_A": "The shortest distance between an atom of the substrate and one of the film.", "interface_dipole_eV": "How far joining raises the film's levels against the substrate's, from where a common vacuum level puts them."}, "search": ["the learned potential PET-MAD, with D3's dispersion, relaxed 32 placings, and has a work of separation of 1.82 J/m² for this one", "InGa₃N₄ ends, before relaxing and in one cell of its face, in InGa₃N₄, InGa₃N₄ at 1.6 Å", "Ta₃N₅ ends, before relaxing and in one cell of its face, in N₃, Ta₃ at 0.6 Å, N₂ at 0.9 Å, N₂ at 1.3 Å", "InGa₃N₄'s indices are on its ordered cell's axes, and its (010) is the (11-20) face of its parent wurtzite"], "other_endings": [], "bonding": "shortest distance across 1.95 Å (N–Ga, the film's atom first); contacts within 1.17 times their covalent radii and 0.7 Å of both atoms' shortest: N–Ga 5.0 per nm² at 1.95–2.03 Å, Ta–N 6.6 per nm² at 2.22–2.81 Å, N–In 1.7 per nm² at 2.23 Å", "structure": {"cell_A": [[5.677, 0.0, 0.0], [0.051, 10.665, 0.0], [0.0, 0.0, 60.48]], "symbols": "In Ga Ga Ga N N N N In Ga Ga Ga N N N N In Ga Ga Ga N N N N In Ga Ga Ga N N N N In Ga Ga Ga N N N N In Ga Ga Ga N N N N In Ga Ga Ga N N N N In Ga Ga Ga N N N N In Ga Ga Ga N N N N In Ga Ga Ga N N N N In Ga Ga Ga N N N N In Ga Ga Ga N N N N In Ga Ga Ga N N N N In Ga Ga Ga N N N N N N N Ta Ta Ta N N N N Ta Ta Ta N N N N N N Ta Ta Ta N N N N Ta Ta Ta N N N N N N Ta Ta Ta N N N N Ta Ta Ta N N N N N N Ta Ta Ta N N N N Ta Ta Ta N N N N N N Ta Ta Ta N N N N Ta Ta Ta N N N N N N Ta Ta Ta N N N N Ta Ta Ta N N N N N N Ta Ta Ta N N N N Ta Ta Ta N N N", "substrate_atoms": 112, "positions_from_the_learned_potential_A": [[2.76, 5.26, 7.48], [1.18, 2.55, 7.79], [2.64, 10.59, 7.76], [1.16, 7.87, 7.84], [2.9, 3.23, 7.54], [0.99, 0.77, 7.33], [2.8, 8.75, 7.67], [0.87, 6.09, 7.49], [5.63, 0.02, 9.01], [3.83, 8.04, 9.14], [5.7, 5.36, 9.07], [3.82, 2.66, 9.12], [5.69, 8.57, 9.2], [3.92, 6.1, 9.03], [0.02, 3.35, 9.14], [3.65, 0.7, 9.15], [2.88, 5.35, 10.73], [0.97, 2.7, 10.8], [2.79, 0.01, 10.79], [0.98, 7.96, 10.81], [2.87, 3.22, 10.78], [1.02, 0.77, 10.72], [2.85, 8.67, 10.8], [0.86, 6.0, 10.76], [0.0, 0.0, 12.4], [3.82, 8.04, 12.4], [5.67, 5.35, 12.4], [3.78, 2.62, 12.4], [0.04, 8.54, 12.4], [3.91, 6.12, 12.4], [5.66, 3.35, 12.4], [3.67, 0.67, 12.4], [2.87, 5.33, 14.03], [0.95, 2.71, 14.03], [2.81, 0.02, 14.03], [0.97, 7.96, 14.03], [2.86, 3.21, 14.03], [1.05, 0.78, 14.03], [2.85, 8.68, 14.03], [0.86, 6.0, 14.03], [0.0, 0.0, 15.66], [3.82, 8.04, 15.66], [5.67, 5.35, 15.66], [3.78, 2.62, 15.66], [0.04, 8.54, 15.66], [3.91, 6.12, 15.66], [5.66, 3.35, 15.66], [3.67, 0.67, 15.66], [2.87, 5.33, 17.29], [0.95, 2.71, 17.29], [2.81, 0.02, 17.29], [0.97, 7.96, 17.29], [2.86, 3.21, 17.29], [1.05, 0.78, 17.29], [2.85, 8.68, 17.29], [0.86, 6.0, 17.29], [0.0, 0.0, 18.92], [3.82, 8.04, 18.92], [5.67, 5.35, 18.92], [3.78, 2.62, 18.92], [0.04, 8.54, 18.92], [3.91, 6.12, 18.92], [5.66, 3.35, 18.92], [3.67, 0.67, 18.92], [2.87, 5.33, 20.55], [0.95, 2.71, 20.55], [2.81, 0.02, 20.55], [0.97, 7.96, 20.55], [2.86, 3.21, 20.55], [1.05, 0.78, 20.55], [2.85, 8.68, 20.55], [0.86, 6.0, 20.55], [0.0, 0.0, 22.19], [3.82, 8.04, 22.19], [5.67, 5.35, 22.19], [3.78, 2.62, 22.19], [0.04, 8.54, 22.19], [3.91, 6.12, 22.19], [5.66, 3.35, 22.19], [3.67, 0.67, 22.19], [2.87, 5.33, 23.82], [0.95, 2.71, 23.82], [2.81, 0.02, 23.82], [0.97, 7.96, 23.82], [2.86, 3.21, 23.82], [1.05, 0.78, 23.82], [2.85, 8.68, 23.82], [0.86, 6.0, 23.82], [5.67, 0.06, 25.49], [3.84, 8.02, 25.41], [5.67, 5.33, 25.42], [3.78, 2.65, 25.42], [0.05, 8.59, 25.4], [3.9, 6.09, 25.51], [5.67, 3.32, 25.43], [3.64, 0.69, 25.46], [2.89, 5.4, 27.28], [0.98, 2.76, 27.1], [2.81, 10.66, 27.07], [1.02, 7.96, 26.96], [2.86, 3.27, 27.01], [0.99, 0.78, 27.27], [2.89, 8.67, 27.0], [0.9, 6.03, 26.96], [5.5, 10.51, 28.78], [3.87, 8.03, 28.62], [5.63, 5.53, 28.55], [3.92, 2.67, 28.5], [0.15, 8.4, 28.61], [3.91, 6.15, 28.99], [0.03, 3.56, 28.59], [3.58, 0.74, 28.64], [0.05, 4.06, 53.15], [0.08, 7.78, 53.15], [0.71, 0.58, 52.82], [0.91, 5.92, 52.59], [1.39, 9.23, 52.45], [1.36, 2.61, 52.45], [2.46, 4.54, 52.28], [2.49, 7.29, 52.28], [3.39, 2.02, 52.04], [3.42, 9.81, 52.03], [4.19, 7.96, 51.76], [4.17, 3.86, 51.76], [4.71, 0.58, 51.51], [5.33, 5.92, 51.19], [0.28, 2.48, 50.94], [0.31, 9.34, 50.95], [4.06, 4.06, 49.68], [4.08, 7.78, 49.68], [4.66, 0.58, 49.45], [5.12, 5.92, 49.2], [0.07, 9.18, 48.98], [0.04, 2.66, 48.98], [0.89, 4.5, 48.65], [0.91, 7.34, 48.65], [1.83, 2.01, 48.42], [1.86, 9.82, 48.42], [2.7, 7.96, 48.14], [2.68, 3.87, 48.14], [3.28, 0.58, 47.91], [3.71, 5.92, 47.77], [4.37, 2.43, 47.52], [4.39, 9.39, 47.52], [2.62, 4.06, 46.15], [2.63, 7.77, 46.15], [3.27, 0.58, 45.9], [3.71, 5.92, 45.75], [4.33, 9.21, 45.52], [4.3, 2.63, 45.52], [5.15, 4.49, 45.24], [5.17, 7.35, 45.24], [0.41, 2.01, 44.92], [0.44, 9.82, 44.92], [1.28, 7.96, 44.63], [1.26, 3.87, 44.64], [1.85, 0.58, 44.4], [2.29, 5.92, 44.26], [2.95, 2.43, 44.01], [2.97, 9.39, 44.01], [1.2, 4.06, 42.64], [1.21, 7.77, 42.64], [1.85, 0.58, 42.39], [2.28, 5.92, 42.25], [2.91, 9.21, 42.02], [2.87, 2.63, 42.02], [3.73, 4.49, 41.74], [3.75, 7.35, 41.74], [4.66, 2.01, 41.41], [4.7, 9.82, 41.41], [5.54, 7.96, 41.13], [5.51, 3.87, 41.13], [0.43, 0.58, 40.9], [0.87, 5.92, 40.76], [1.53, 2.43, 40.51], [1.55, 9.39, 40.51], [5.45, 4.06, 39.14], [5.47, 7.77, 39.14], [0.43, 0.58, 38.89], [0.86, 5.92, 38.74], [1.49, 9.21, 38.51], [1.45, 2.63, 38.51], [2.31, 4.49, 38.23], [2.33, 7.35, 38.23], [3.24, 2.01, 37.91], [3.27, 9.82, 37.91], [4.12, 7.96, 37.62], [4.09, 3.87, 37.62], [4.69, 0.58, 37.39], [5.12, 5.92, 37.25], [0.11, 2.43, 37.0], [0.13, 9.39, 37.0], [4.03, 4.06, 35.63], [4.04, 7.77, 35.63], [4.68, 0.58, 35.38], [5.12, 5.92, 35.24], [0.07, 9.21, 35.01], [0.03, 2.63, 35.01], [0.89, 4.48, 34.78], [0.91, 7.35, 34.76], [1.8, 2.01, 34.4], [1.84, 9.83, 34.4], [2.67, 7.94, 34.07], [2.64, 3.87, 34.1], [3.27, 0.57, 33.95], [3.79, 5.94, 33.71], [4.31, 2.43, 33.52], [4.34, 9.39, 33.52], [2.39, 4.27, 32.16], [2.44, 7.61, 32.11], [3.22, 0.57, 31.9], [3.64, 5.9, 31.78], [4.38, 9.2, 31.51], [4.38, 2.62, 31.54], [5.08, 4.44, 31.41], [5.12, 7.4, 31.41], [0.4, 1.93, 30.91], [0.41, 9.94, 30.88], [1.17, 7.79, 30.5], [1.18, 3.91, 30.56], [2.16, 0.63, 30.37], [1.34, 5.87, 29.99], [2.84, 2.66, 30.12], [2.93, 9.18, 30.02]], "relaxed_positions_A": [[2.76, 5.26, 7.48], [1.18, 2.55, 7.79], [2.64, 10.59, 7.76], [1.16, 7.87, 7.84], [2.9, 3.23, 7.54], [0.99, 0.77, 7.33], [2.8, 8.75, 7.67], [0.87, 6.09, 7.49], [5.63, 0.02, 9.01], [3.83, 8.04, 9.14], [5.7, 5.36, 9.07], [3.82, 2.66, 9.12], [5.69, 8.57, 9.2], [3.92, 6.1, 9.03], [0.02, 3.35, 9.14], [3.65, 0.7, 9.15], [2.88, 5.35, 10.73], [0.97, 2.7, 10.8], [2.79, 0.01, 10.79], [0.98, 7.96, 10.81], [2.87, 3.22, 10.78], [1.02, 0.77, 10.72], [2.85, 8.67, 10.8], [0.86, 6.0, 10.76], [0.0, 0.0, 12.4], [3.82, 8.04, 12.4], [5.67, 5.35, 12.4], [3.78, 2.62, 12.4], [0.04, 8.54, 12.4], [3.91, 6.12, 12.4], [5.66, 3.35, 12.4], [3.67, 0.67, 12.4], [2.87, 5.33, 14.03], [0.95, 2.71, 14.03], [2.81, 0.02, 14.03], [0.97, 7.96, 14.03], [2.86, 3.21, 14.03], [1.05, 0.78, 14.03], [2.85, 8.68, 14.03], [0.86, 6.0, 14.03], [0.0, 0.0, 15.66], [3.82, 8.04, 15.66], [5.67, 5.35, 15.66], [3.78, 2.62, 15.66], [0.04, 8.54, 15.66], [3.91, 6.12, 15.66], [5.66, 3.35, 15.66], [3.67, 0.67, 15.66], [2.87, 5.33, 17.29], [0.95, 2.71, 17.29], [2.81, 0.02, 17.29], [0.97, 7.96, 17.29], [2.86, 3.21, 17.29], [1.05, 0.78, 17.29], [2.85, 8.68, 17.29], [0.86, 6.0, 17.29], [0.0, 0.0, 18.92], [3.82, 8.04, 18.92], [5.67, 5.35, 18.92], [3.78, 2.62, 18.92], [0.04, 8.54, 18.92], [3.91, 6.12, 18.92], [5.66, 3.35, 18.92], [3.67, 0.67, 18.92], [2.87, 5.33, 20.55], [0.95, 2.71, 20.55], [2.81, 0.02, 20.55], [0.97, 7.96, 20.55], [2.86, 3.21, 20.55], [1.05, 0.78, 20.55], [2.85, 8.68, 20.55], [0.86, 6.0, 20.55], [0.0, 0.0, 22.19], [3.82, 8.04, 22.19], [5.67, 5.35, 22.19], [3.78, 2.62, 22.19], [0.04, 8.54, 22.19], [3.91, 6.12, 22.19], [5.66, 3.35, 22.19], [3.67, 0.67, 22.19], [2.87, 5.33, 23.82], [0.95, 2.71, 23.82], [2.81, 0.02, 23.82], [0.97, 7.96, 23.82], [2.86, 3.21, 23.82], [1.05, 0.78, 23.82], [2.85, 8.68, 23.82], [0.86, 6.0, 23.82], [5.67, 0.06, 25.5], [3.84, 8.02, 25.41], [5.67, 5.33, 25.42], [3.78, 2.65, 25.42], [0.04, 8.59, 25.4], [3.9, 6.08, 25.51], [5.67, 3.31, 25.43], [3.63, 0.69, 25.46], [2.89, 5.4, 27.29], [0.98, 2.76, 27.09], [2.81, 10.66, 27.06], [1.02, 7.95, 26.96], [2.86, 3.27, 27.01], [0.98, 0.78, 27.28], [2.88, 8.67, 27.0], [0.9, 6.03, 26.95], [5.5, 10.52, 28.79], [3.86, 8.03, 28.62], [5.63, 5.52, 28.54], [3.92, 2.65, 28.49], [0.16, 8.4, 28.62], [3.91, 6.15, 29.01], [0.03, 3.55, 28.6], [3.57, 0.73, 28.65], [0.05, 4.05, 53.13], [0.08, 7.77, 53.14], [0.72, 0.57, 52.8], [0.91, 5.91, 52.58], [1.39, 9.23, 52.44], [1.36, 2.6, 52.44], [2.46, 4.53, 52.26], [2.49, 7.28, 52.27], [3.4, 2.02, 52.03], [3.43, 9.81, 52.02], [4.2, 7.96, 51.75], [4.17, 3.86, 51.75], [4.71, 0.57, 51.5], [5.33, 5.91, 51.18], [0.28, 2.48, 50.93], [0.31, 9.34, 50.93], [4.06, 4.06, 49.66], [4.08, 7.77, 49.66], [4.67, 0.58, 49.44], [5.13, 5.92, 49.19], [0.08, 9.18, 48.97], [0.04, 2.65, 48.97], [0.89, 4.49, 48.63], [0.91, 7.33, 48.64], [1.83, 2.01, 48.41], [1.86, 9.82, 48.41], [2.71, 7.96, 48.12], [2.68, 3.86, 48.13], [3.28, 0.58, 47.9], [3.71, 5.91, 47.76], [4.37, 2.43, 47.5], [4.4, 9.38, 47.51], [2.62, 4.06, 46.13], [2.63, 7.77, 46.13], [3.27, 0.58, 45.88], [3.71, 5.92, 45.74], [4.34, 9.2, 45.51], [4.3, 2.63, 45.51], [5.15, 4.48, 45.23], [5.17, 7.34, 45.23], [0.41, 2.01, 44.91], [0.44, 9.82, 44.9], [1.29, 7.96, 44.62], [1.26, 3.86, 44.62], [1.86, 0.58, 44.39], [2.29, 5.91, 44.25], [2.95, 2.43, 44.0], [2.98, 9.38, 44.0], [1.2, 4.06, 42.63], [1.21, 7.77, 42.63], [1.85, 0.58, 42.38], [2.29, 5.92, 42.24], [2.91, 9.2, 42.01], [2.88, 2.63, 42.01], [3.73, 4.48, 41.72], [3.75, 7.34, 41.72], [4.67, 2.01, 41.4], [4.7, 9.82, 41.4], [5.54, 7.96, 41.11], [5.52, 3.86, 41.12], [0.44, 0.58, 40.89], [0.87, 5.91, 40.75], [1.53, 2.43, 40.49], [1.56, 9.38, 40.5], [5.45, 4.06, 39.12], [5.47, 7.77, 39.12], [0.43, 0.58, 38.87], [0.87, 5.92, 38.73], [1.49, 9.2, 38.5], [1.46, 2.63, 38.5], [2.31, 4.48, 38.22], [2.33, 7.34, 38.22], [3.25, 2.01, 37.9], [3.28, 9.82, 37.89], [4.12, 7.96, 37.61], [4.1, 3.86, 37.61], [4.69, 0.58, 37.38], [5.12, 5.91, 37.24], [0.11, 2.43, 36.99], [0.13, 9.38, 36.99], [4.03, 4.06, 35.62], [4.05, 7.77, 35.62], [4.68, 0.58, 35.37], [5.12, 5.92, 35.23], [0.07, 9.2, 35.0], [0.03, 2.63, 34.99], [0.89, 4.47, 34.75], [0.91, 7.35, 34.73], [1.8, 2.0, 34.38], [1.84, 9.82, 34.38], [2.67, 7.95, 34.07], [2.64, 3.86, 34.09], [3.25, 0.57, 33.95], [3.76, 5.93, 33.73], [4.31, 2.42, 33.52], [4.35, 9.39, 33.51], [2.44, 4.25, 32.15], [2.48, 7.6, 32.1], [3.25, 0.56, 31.9], [3.65, 5.9, 31.8], [4.41, 9.19, 31.52], [4.39, 2.64, 31.54], [5.12, 4.45, 31.44], [5.17, 7.38, 31.44], [0.4, 1.93, 30.9], [0.42, 9.97, 30.88], [1.17, 7.76, 30.49], [1.18, 3.88, 30.56], [2.18, 0.6, 30.39], [1.32, 5.86, 29.98], [2.87, 2.65, 30.14], [2.96, 9.17, 30.04]], "largest_force_eV_per_A": 0.051}, "run_times": ["structure search with the learned potential PET-MAD and D3 (224 atoms): 784 s on 16 vCPUs (AMD EPYC).", "r²SCAN+rVV10 potentials and edges of a bulk crystal in our DFT code, 2 runs (8 to 16 atoms): 6 to 13 s each on 16 vCPUs (AMD EPYC).", "HSE06 band edges of a bulk crystal in our DFT code, 2 runs (8 to 16 atoms): 9 to 13 s each on 16 vCPUs (AMD EPYC, Intel Xeon).", "r²SCAN+rVV10 relaxation of a slab in our DFT code, 3 runs (112 to 224 atoms): 133 to 713 s each on 16 vCPUs (AMD EPYC).", "r²SCAN+rVV10 single point of a slab in our DFT code, 3 runs (112 to 224 atoms): 55 to 250 s each on 16 vCPUs (AMD EPYC, Intel Xeon)."]}